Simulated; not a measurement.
{"property": "local vibrational modes of a defect", "host": "wurtzite GaN", "formula": "GaN", "defect": "Fe on a site of Ga paired with Li on a site of Ga", "symbol": "Fe_Ga–Li_Ga", "charge": "-2", "space_group_of_the_host": "P6_3mc", "series": ["Local modes of Li on a site of Ga paired with another defect, in wurtzite GaN", "Local modes of Fe_Ga–Li_Ga in wurtzite GaN, by charge", "Local modes of Fe_Ga–Li_Ga(-2) across hosts"], "method": "Every value is calculated by DFT, and not measured, in the plane-wave PAW program VASP 6.6.1, and is in the meta-GGA r²SCAN unless it's under another method's name. The cell has 72 sites, on the lattice of r²SCAN in our DFT code, with one mean-value k-point, a cutoff of 500 eV and the PAW files Fe_pv, Ga_d_GW, Li_sv_GW and N_GW_new. Its charge has a uniform background, and its forces no correction for that. Each run began with a rough one in PBEsol, from neutral atoms, whose mismatch in charge can set off a BRMIX warning there. The form and spin that it starts from were the lowest at this charge in HSE06, in a search of many sites, shapes and spins in our DFT code, on an earlier build, in which this charge is stable for some Fermi levels. That leaves out states whose carrier spreads into the host's bands. Such a search misses a lower form in about 4% of cases. r²SCAN relaxed that start, and moved the light atom (Li#1) by ±0.02 Å along three axes. The other force constants began as the perfect supercell's in r²SCAN, with guessed springs for new bonds. Those that a local mode needs were then calculated, by further moves along it, until at least 95% of it lay along calculated moves. That analysis is by our own code. To compare methods, the screened hybrid HSE06 and the GGAs PBEsol and RPBE were each set to relax the defect in that cell, and to move it there along the highest of those modes, up to three (only the highest of a degenerate set), allowing for a small change in their shape. All keep that one lattice. Each method's own would change its values. There is no dispersion term, spin–orbit coupling, temperature or zero-point expansion of the lattice.", "lab_check": "For modes of heavier atoms, r²SCAN passed a check against 45 measured lines in semiconductors, with none in an oxide. It found no mode for one. Its harmonic values of the rest were 2.0% off on average and 9% at worst, and its changes between defects in one host were 8% off, with the right sign in 269 of the 270 that were over 3%. HSE06 was about 2% off, and PBEsol and RPBE 3 to 4% too low. Over both H and heavier atoms, 45 isotope shifts were 4.6% off. Most of the measured lines were read in abstracts, reviews and tables, and no mode in a gap of the host's bands was among them.", "known_error": "In 95 defects in oxides, nitrides and other crystals with wide gaps, a cell of about twice this size changed local modes by 0.5% on average and 2.6% at most, but for one that relaxed otherwise. A 2×2×2 k-mesh changed those of about 120 defects by 0.2% on average and 3% at most. Harder PAW files at 950 eV changed 115 defects' modes by 0.5% on average and 7% at most. Moving every atom changed three defects' by at most 0.2%. A mode near a band's edge can count as local in one cell and not in another, and one can be missed if it's weakly localised, above all in a gap, or if it lies mostly on a displaced neighbour. Under 1,000 cm⁻¹ HSE06's values, which come from its forces, are now and then rough. ", "definitions": "A local mode here lies outside the perfect crystal's phonon bands (over 1% above their top, or in a gap and 2.5% clear of them), and has at least 30% of its kinetic energy on the light atoms and their neighbours. The defect's other atoms may have modes of their own, which are given apart, and only where they were calculated and lie over 2% above the bands. The point group is that of the atoms within about 3 Å of the defect, to 0.05 Å. Modes that it makes degenerate are given as one, at their mean, since the cell's shape and its k-points can split them, and can lower the point group too. Wavenumbers are harmonic unless they're called anharmonic, and are for each element's commonest isotope. Whether a mode shows in infrared absorption or Raman scattering isn't calculated. A light atom's force constants and own wavenumbers are with every other atom held, along its three principal axes, and aren't lines of a spectrum. Its quartiles are those of the wavenumbers among which its kinetic energy along that axis is shared once all atoms move. Inside the host's bands these are rough, since they rest mostly on the perfect crystal's force constants, and are no sharp lines. A small v is a vacancy.", "notes": ["RPBE has no value for a mode that may mix strongly with others in that method, or that it found unstable."], "structure_in_r²SCAN": {"shape": "One Fe lies on a 4-fold site of Ga, with 4 N at 1.89 to 1.99 Å. One Li lies on a 4-fold site of Ga, with 4 N at 2.02 to 2.05 Å. Those two atoms are 3.14 Å apart.", "point_group": "Cs", "atoms_Å": {"Li#1": "0.000 0.000 0.000", "N#2": "1.657 0.951 -0.647", "N#3": "-0.003 -1.915 -0.645", "N#4": "-0.003 -0.001 2.030", "N#5": "-1.680 0.966 -0.666", "Fe#6": "-1.589 0.912 -2.550", "Ga#7": "-1.564 -2.736 0.006", "Ga#8": "-0.006 -1.803 2.584"}, "largest_force_left_eV/Å": 0.007}, "electrons_in_r²SCAN": {"net_spin_μB": 5, "moments_in_the_atoms'_spheres_μB": {"N#5": 0.21, "Fe#6": 3.86}, "least_gap_within_one_spin_at_the_k_point_eV": 2.34, "energies_of_other_net_spins_above_it_unrelaxed_eV": {"3 μB": 1.09, "7 μB": 3.45}}, "top_of_the_host's_phonon_bands_in_r²SCAN": "742 cm⁻¹, from the force constants of a perfect cell of 156 sites. Those lack the long-range field of the longest longitudinal optical waves, which may lie higher, or in a gap. Without that field a gap among the optical bands can also close, and a mode in it then isn't listed.", "local_modes": [{"r²SCAN_wavenumber_cm⁻¹": 758, "degeneracy": 1, "lies": "2% above the host's phonon bands, but so near them that the longest longitudinal optical waves, which the cell lacks, may reach it", "motion": "It's mostly a motion of other atoms, with under a tenth of its kinetic energy on Li#1.", "shares_of_its_kinetic_energy": {"N#2": 0.32, "N#3": 0.29, "N#4": 0.09}, "moves_for_a_longest_of_1": {"Li#1": "0.15 -0.09 -0.02", "N#2": "-0.50 0.86 -0.03", "N#3": "-0.95 -0.02 0.03", "N#4": "-0.45 0.26 0.01", "N#5": "0.00 0.03 0.12", "Ga#7": "0.08 0.03 -0.03"}, "changes_of_bonds_with_those_moves": {"Li#1–N#5": 0.13}, "by_method_cm⁻¹": {"r²SCAN": 758, "HSE06": 763, "PBEsol": 733, "RPBE": 737}, "methods'_range_as_%_of_their_mean": 4.1}, {"r²SCAN_wavenumber_cm⁻¹": 750, "degeneracy": 1, "lies": "1% above the host's phonon bands, but so near them that the longest longitudinal optical waves, which the cell lacks, may reach it", "motion": "It's mostly a motion of other atoms, with under a tenth of its kinetic energy on Li#1.", "shares_of_its_kinetic_energy": {"N#4": 0.33, "N#3": 0.12, "N#5": 0.11, "N#2": 0.11}, "moves_for_a_longest_of_1": {"Li#1": "-0.12 -0.19 0.01", "N#2": "-0.14 0.47 0.31", "N#3": "0.50 0.12 -0.33", "N#4": "0.51 0.86 0.00", "N#5": "0.30 0.50 -0.02", "Ga#8": "-0.01 -0.08 0.01"}, "changes_of_bonds_with_those_moves": {"Li#1–N#2": 0.2, "Li#1–N#3": -0.19}, "isotopes_in_r²SCAN": [{"change": "¹⁵N in place of ¹⁴N at N#4", "no_value": "It then mixes with other modes, or no longer counts as local."}], "by_method_cm⁻¹": {"r²SCAN": 750, "HSE06": 755, "PBEsol": 724, "RPBE": 730}, "methods'_range_as_%_of_their_mean": 4.2}, {"r²SCAN_wavenumber_cm⁻¹": 524, "degeneracy": 1, "lies": "in the gap between the host's phonon bands, from 342 to 538 cm⁻¹", "motion": "It mainly stretches N#2–Li#1.", "shares_of_its_kinetic_energy": {"Li#1": 0.54, "N#2": 0.27, "N#3": 0.06}, "moves_for_a_longest_of_1": {"Li#1": "-0.66 -0.74 0.16", "N#2": "0.40 0.23 -0.20", "N#3": "-0.01 0.21 0.09"}, "changes_of_bonds_with_those_moves": {"Li#1–N#2": 1.44, "Li#1–N#3": -0.88, "Li#1–N#4": -0.17, "Li#1–N#5": -0.15}, "direction_of_Li#1's_move": "81° from the c axis", "isotopes_in_r²SCAN": [{"change": "⁶Li in place of ⁷Li at Li#1", "no_value": "It then mixes with other modes, or no longer counts as local."}, {"change": "¹⁵N in place of ¹⁴N at N#2", "wavenumber_cm⁻¹": 520, "shift_cm⁻¹": -3.9}], "by_method_cm⁻¹": {"r²SCAN": 524, "HSE06": 503, "PBEsol": 510}, "methods'_range_as_%_of_their_mean": 4.0}, {"r²SCAN_wavenumber_cm⁻¹": 510, "degeneracy": 1, "lies": "in the gap between the host's phonon bands, from 342 to 538 cm⁻¹", "shares_of_its_kinetic_energy": {"Li#1": 0.47, "N#3": 0.29, "N#2": 0.08, "N#4": 0.03}, "moves_for_a_longest_of_1": {"Li#1": "-0.41 0.60 0.69", "N#2": "0.23 0.14 -0.10", "N#3": "-0.01 -0.52 -0.20", "N#4": "-0.01 0.01 -0.19", "Ga#7": "0.03 0.04 0.00"}, "changes_of_bonds_with_those_moves": {"Li#1–N#2": 0.56, "Li#1–N#3": 1.35, "Li#1–N#4": -0.88, "Li#1–N#5": -0.4}, "direction_of_Li#1's_move": "47° from the c axis", "isotopes_in_r²SCAN": [{"change": "⁶Li in place of ⁷Li at Li#1", "no_value": "It then mixes with other modes, or no longer counts as local."}, {"change": "¹⁵N in place of ¹⁴N at N#3", "wavenumber_cm⁻¹": 506, "shift_cm⁻¹": -4.0}]}, {"r²SCAN_wavenumber_cm⁻¹": 500, "degeneracy": 1, "lies": "in the gap between the host's phonon bands, from 342 to 538 cm⁻¹", "motion": "It mainly stretches N#4–Li#1.", "shares_of_its_kinetic_energy": {"N#4": 0.45, "Li#1": 0.11, "N#3": 0.09, "N#2": 0.06, "N#5": 0.04, "Ga#8": 0.02}, "moves_for_a_longest_of_1": {"Li#1": "-0.05 0.10 -0.69", "N#2": "0.31 0.17 -0.11", "N#3": "-0.01 -0.42 -0.16", "N#4": "0.00 0.00 1.00", "N#5": "-0.25 0.15 -0.08", "Fe#6": "0.03 -0.01 0.04", "Ga#7": "0.04 0.03 -0.01", "Ga#8": "0.00 0.07 -0.07"}, "changes_of_bonds_with_those_moves": {"Li#1–N#2": 0.15, "Li#1–N#3": 0.32, "Li#1–N#4": 1.69}, "isotopes_in_r²SCAN": [{"change": "⁶Li in place of ⁷Li at Li#1", "no_value": "It then mixes with other modes, or no longer counts as local."}, {"change": "¹⁵N in place of ¹⁴N at N#4", "wavenumber_cm⁻¹": 492, "shift_cm⁻¹": -7.6}]}, {"r²SCAN_wavenumber_cm⁻¹": 486, "degeneracy": 1, "lies": "in the gap between the host's phonon bands, from 342 to 538 cm⁻¹", "motion": "It mainly stretches N#5–Li#1.", "shares_of_its_kinetic_energy": {"Li#1": 0.45, "N#5": 0.42, "Fe#6": 0.02}, "moves_for_a_longest_of_1": {"Li#1": "0.71 -0.43 0.55", "N#2": "0.06 0.03 -0.02", "N#3": "0.01 -0.05 -0.02", "N#4": "0.01 -0.01 -0.09", "N#5": "-0.55 0.33 -0.24", "Fe#6": "0.01 0.00 0.08"}, "changes_of_bonds_with_those_moves": {"Li#1–N#2": -0.14, "Li#1–N#3": -0.18, "Li#1–N#4": -0.64, "Li#1–N#5": 1.65}, "direction_of_Li#1's_move": "57° from the c axis", "isotopes_in_r²SCAN": [{"change": "⁶Li in place of ⁷Li at Li#1", "wavenumber_cm⁻¹": 512, "shift_cm⁻¹": 26.0}, {"change": "¹⁵N in place of ¹⁴N at N#5", "wavenumber_cm⁻¹": 479, "shift_cm⁻¹": -6.8}]}, {"r²SCAN_wavenumber_cm⁻¹": 423, "degeneracy": 1, "lies": "in the gap between the host's phonon bands, from 342 to 538 cm⁻¹", "shares_of_its_kinetic_energy": {"Li#1": 0.32, "N#3": 0.2, "N#2": 0.13, "Ga#7": 0.07}, "moves_for_a_longest_of_1": {"Li#1": "0.40 0.89 0.20", "N#2": "0.36 0.23 -0.15", "N#3": "0.02 0.53 0.20", "N#4": "0.01 0.02 0.11", "Ga#7": "-0.11 -0.10 0.03"}, "changes_of_bonds_with_those_moves": {"Li#1–N#2": -0.23, "Li#1–N#3": 0.35}, "direction_of_Li#1's_move": "78° from the c axis", "isotopes_in_r²SCAN": [{"change": "⁶Li in place of ⁷Li at Li#1", "wavenumber_cm⁻¹": 432, "shift_cm⁻¹": 8.5}]}, {"r²SCAN_wavenumber_cm⁻¹": 420, "degeneracy": 1, "lies": "in the gap between the host's phonon bands, from 342 to 538 cm⁻¹", "shares_of_its_kinetic_energy": {"Li#1": 0.35, "N#5": 0.19, "N#2": 0.08, "Fe#6": 0.05, "N#3": 0.04}, "moves_for_a_longest_of_1": {"Li#1": "0.91 -0.41 -0.03", "N#2": "0.29 0.14 -0.12", "N#3": "0.03 -0.23 -0.08", "N#4": "0.02 -0.01 -0.06", "N#5": "0.43 -0.26 0.13", "Fe#6": "-0.01 0.01 -0.13"}, "changes_of_bonds_with_those_moves": {"Li#1–N#2": -0.23, "Li#1–N#3": -0.15, "Li#1–N#5": 0.41}, "direction_of_Li#1's_move": "88° from the c axis", "isotopes_in_r²SCAN": [{"change": "⁶Li in place of ⁷Li at Li#1", "wavenumber_cm⁻¹": 429, "shift_cm⁻¹": 8.9}, {"change": "¹⁵N in place of ¹⁴N at N#5", "wavenumber_cm⁻¹": 417, "shift_cm⁻¹": -2.4}]}, {"r²SCAN_wavenumber_cm⁻¹": 415, "degeneracy": 1, "lies": "in the gap between the host's phonon bands, from 342 to 538 cm⁻¹", "shares_of_its_kinetic_energy": {"Li#1": 0.38, "N#4": 0.17, "Ga#8": 0.07, "N#2": 0.05, "N#5": 0.05, "Fe#6": 0.03}, "moves_for_a_longest_of_1": {"Li#1": "0.00 0.18 -0.98", "N#2": "0.20 0.12 -0.12", "N#3": "0.00 -0.08 -0.06", "N#4": "0.00 0.01 -0.48", "N#5": "-0.20 0.12 -0.08", "Fe#6": "0.03 -0.02 0.09", "Ga#8": "0.00 -0.12 0.06"}, "changes_of_bonds_with_those_moves": {"Li#1–N#2": -0.14, "Li#1–N#4": 0.51, "Li#1–N#5": -0.15}, "direction_of_Li#1's_move": "10° from the c axis", "isotopes_in_r²SCAN": [{"change": "⁶Li in place of ⁷Li at Li#1", "wavenumber_cm⁻¹": 425, "shift_cm⁻¹": 10.0}, {"change": "¹⁵N in place of ¹⁴N at N#4", "wavenumber_cm⁻¹": 412, "shift_cm⁻¹": -2.7}]}], "light_atoms_in_r²SCAN": [{"atom": "Li#1", "neighbours_Å": {"N#2": 2.017, "N#3": 2.02, "N#4": 2.03, "N#5": 2.049}, "principal_axes": [{"axis": "-0.61 -0.79 0.07", "force_constant_eV/Å²": 5.97, "own_wavenumber_cm⁻¹": 481, "quartiles_cm⁻¹": [420, 520, 520]}, {"axis": "0.62 -0.52 -0.59", "force_constant_eV/Å²": 5.59, "own_wavenumber_cm⁻¹": 465, "quartiles_cm⁻¹": [420, 500, 510]}, {"axis": "-0.50 0.32 -0.81", "force_constant_eV/Å²": 5.21, "own_wavenumber_cm⁻¹": 449, "quartiles_cm⁻¹": [410, 490, 490]}]}], "bonds_by_method_Å": {"mean from Li#1 to N#2, N#3, N#4 and N#5": {"r²SCAN": 2.029, "HSE06": 2.04, "PBEsol": 2.032, "RPBE": 2.002}}, "host_crystal": {"primitive_cell_Å": ["3.1839 0.0000 0.0000", "-1.5920 2.7574 0.0000", "0.0000 0.0000 5.1846"], "supercell_matrices": {"72 sites": [[-2, 1, 1], [2, -1, 1], [3, 3, 1]]}}, "run_times": ["r²SCAN relaxation, force constants and local modes, in VASP, in the small cell (72 atoms): 11,458 s on 16 vCPUs (Intel Xeon).", "HSE06 relaxation and displacements, in VASP, in the small cell (72 atoms): 12,740 s on 32 vCPUs (AMD EPYC).", "PBEsol relaxation and displacements, in VASP, in the small cell (72 atoms): 1,693 s on 16 vCPUs (AMD EPYC).", "RPBE relaxation and displacements, in VASP, in the small cell (72 atoms): 1,167 s on 16 vCPUs (AMD EPYC).", "r²SCAN single point at another spin, in VASP, in the small cell, 2 runs (72 atoms): 225 to 242 s each on 16 vCPUs (AMD EPYC)."]}